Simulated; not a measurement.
{"material": "P6/mmm YCu₅(0001) on P-4m2 InGaSb₂(100) [zincblende (110)]", "family": "metals on semiconductors and insulators", "design": {"substrate": "InGaSb2", "film": "YCu5", "fit": 1}, "method": "One abrupt interface between two stoichiometric slabs in vacuum, at 0 K, with the film strained to the substrate. Indices are on the axes of each space group's standard setting. Each crystal was relaxed beforehand in r²SCAN+rVV10 in VASP. The learned potential PET-MAD ranked its faces and endings, and with D3 chose the arrangement, and but for magnetic metals and some other magnets set the film's thinning and inner displacements and each slab's far face, which DFT holds as they are. r²SCAN+rVV10 in our DFT code (PAW, 480 eV, dipole correction) relaxed up to 6 Å on each side of the interface, and the same atoms of each slab alone, for up to three pairs of endings. The values are those of the pair with the highest work of separation less the cost of its two cuts, which is the potential's less what the bare slabs gain in DFT. Band edges are those of the unstrained bulk crystals in HSE06, plus any spin–orbit shift from r²SCAN in VASP, lined up by the atoms' potentials in each slab's middle, and followed to the interface along any field there.", "check_against_measurements": {"summary": "The barriers were compared with published measurements on 249 pairs, whatever face was measured and with a pair's two barriers related by its measured gap, and were 0.45 eV off for electrons and 0.53 for holes (root mean square), with the largest misses on wide gaps. Their differences between two substrates under one metal beat predicting none, though for electrons only narrowly without the gaps of over 5 eV, but those between two metals on one substrate didn't: they were 0.44 eV off against 0.38, though 70% of those measured at 0.2 eV or more had the right sign. The works were compared with those of 62 pairs, mostly from liquid drops on ceramics or glass and then raised by 28% (the median by which the solid metals' calculated surface energies exceed their liquids' measured surface tensions), and were 0.76 J/m² too high on average, most of all on nitrides, SiC and diamond, and their differences were worse than predicting none (1.04 against 0.54 J/m²). The dipole is unchecked. Where two metals' barriers were calculated to differ by 0.65 eV or more, the measured difference was typically a third of that, so a ranking of metals is the calculation's, and may not hold in real contacts. The 25 electron barriers that were calculated at 0.6 eV or less, with 1.5 eV or more for holes, were 0.5 eV too low on average. About a fifth of the library was added after this comparison: most of its magnets, ordered alloys and semimetals, every crystal of over 24 atoms, and those with Pr, Nd or a noble gas. Eleven electron barriers with those metals, seven of them Cr's, were then 0.77 eV off, or 0.43 without Cr on BN, which was 2.2 eV too low. Three more were stopped unfinished.", "properties": {"electron barrier": {"bar": "missed, with an error in a change of substrate of 0.63 eV, against a bar of 0.40 and 1.31 for predicting no change", "least_change_taken_as_resolved": "0.65 eV"}, "hole barrier": {"bar": "missed, with an error in a change of substrate of 0.80 eV, against a bar of 0.40 and 1.71 for predicting no change", "least_change_taken_as_resolved": "0.8 eV"}}, "failed": {"a barrier's change between two metals on one substrate": "an error of 0.44 eV, against a bar of 0.40 and 0.38 for predicting no change", "work of separation": "an error in a change of 1.04 J/m², against a bar of 0.45 and 0.54 for predicting no change"}}, "known_limit": "Against measurements of liquid metals on crystals with a gap, this method's works of separation did worse than predicting no change. They are those of ideal, clean faces, and can be many times the measured ones, above all on diamond, SiC and nitrides.", "warnings": ["Under this face, InGaSb₂'s ordered cell has planes with unlike shares of In and Ga, where a random alloy's are alike. So its bare levels and the values belong to this ordering and ending, and needn't be the alloy's.", "InGaSb₂ is a small ordered cell, which stands for a crystal whose mixed atoms are usually disordered. Its gap and band edges may differ from a random one's by a few tenths of an eV.", "Nothing tests how far the two crystals would react in time, or whether this interface could be grown. Other faces, endings or oxygen contents can give very different values."], "caution": "Some of these results are doubtful; see the notes after them.", "substrate": {"formula": "InGaSb2", "space_group": "P-4m2", "lattice_lengths_A": [4.445, 4.445, 6.388], "face": "(100)", "cells_in_the_ending": 1, "outer_planes_before_relaxing": "GaSb, InSb at 2.2 Å", "on_the_relaxed_bare_face": "each element's outermost atom lies at a depth of 0.0 Å for Sb, 0.9 Å for Ga and 2.4 Å for In", "hse06_gap_eV": 0.11, "r2scan_rvv10_gap_without_spin_orbit_coupling_eV": 0.06, "spin_orbit_coupling_included": true, "bare_ionisation_energy_eV": 4.59, "bare_electron_affinity_eV": 4.47}, "film": {"formula": "YCu5", "space_group": "P6/mmm", "lattice_lengths_A": [4.995, 4.995, 4.01], "face": "(0001)", "cells_in_the_ending": 1, "outer_planes_before_relaxing": "Cu₃, YCu₂ at 2.0 Å", "on_the_relaxed_bare_face": "each element's outermost atom lies at a depth of 0.0 Å for Cu and 1.8 Å for Y", "note": "The lattice lengths are the unstrained crystal's, and the bare levels the strained film's.", "bare_work_function_eV": 4.57}, "fit": "5 cells of YCu₅(0001) on 4 of InGaSb₂(100), with [1-100] along [010], in 113.6 Å² and 170 atoms; the film is strained by +2.8% and +2.3% in the plane and −1.8% along its normal", "values": {"electron_barrier_eV": 0.08, "hole_barrier_eV": 0.03, "work_of_separation_J_per_m2": 1.8, "shortest_distance_across_A": 2.35, "interface_dipole_eV": 0.01}, "standard_errors": {"electron_barrier_eV": 0.2, "hole_barrier_eV": 0.2, "interface_dipole_eV": 0.2}, "definitions": {"electron_barrier_eV": "The substrate's conduction edge less the Fermi level.", "hole_barrier_eV": "The Fermi level less the substrate's valence edge.", "work_of_separation_J_per_m2": "The energy to part the interface into two relaxed slabs, with the film still strained.", "shortest_distance_across_A": "The shortest distance between an atom of the substrate and one of the film.", "interface_dipole_eV": "How far joining raises the film's levels against the substrate's, from where a common vacuum level puts them.", "standard_errors": "Rough allowances for tied endings, a field in a slab, charge in r²SCAN's bands or a semimetal's gap on the k-mesh. They aren't statistical, and leave out the method's own error."}, "search": ["the learned potential PET-MAD, with D3's dispersion, relaxed 32 placings of 4 pairs of endings, and has a work of separation of 1.96 J/m² for this one", "InGaSb₂ ends, before relaxing and in one cell of its face, in GaSb, InSb at 2.2 Å", "YCu₅ ends, before relaxing and in one cell of its face, in Cu₃, YCu₂ at 2.0 Å", "InGaSb₂'s indices are on its ordered cell's axes, and its (100) is the (110) face of its parent zincblende"], "other_endings": ["in the same DFT with YCu₅ ending in YCu₂, Cu₃ at 2.0 Å, which ranks 0.10 J/m² behind: electron barrier −0.10 eV, hole barrier 0.21 eV, dipole −0.25 eV and work of separation 1.69 J/m², with a bare work function of 4.13 eV for YCu₅ and Cu–Ga nearest across (its joined cell's furthest atom, of Ga, moved 1.04 Å; less sure, for charge in r²SCAN's own bands and a negative barrier)", "in the same DFT with InGaSb₂ ending in InSb, GaSb at 2.2 Å and YCu₅ ending in YCu₂, Cu₃ at 2.0 Å, which ranks 0.14 J/m² behind: electron barrier −0.10 eV, hole barrier 0.21 eV, dipole −0.10 eV and work of separation 1.65 J/m², with a bare ionisation energy of 4.44 eV for InGaSb₂, a bare work function of 4.13 eV for YCu₅ and Cu–Sb nearest across (its joined cell's furthest atom, of In, moved 0.88 Å; less sure, for charge in r²SCAN's own bands and a negative barrier)"], "bonding": "shortest distance across 2.35 Å (Cu–Ga, the film's atom first); contacts within 1.17 times their covalent radii and 0.7 Å of both atoms' shortest: Cu–Ga 12.3 per nm² at 2.35–2.83 Å, Cu–Sb 16.7 per nm² at 2.51–2.98 Å, Y–Ga 0.9 per nm² at 2.96 Å, Y–Sb 2.6 per nm² at 3.06–3.18 Å", "structure": {"cell_A": [[-8.889, 0.0, 0.0], [-4.445, -12.776, 0.0], [0.0, 0.0, 44.8]], "symbols": "In Sb Ga Sb In Sb Ga Sb In Sb Ga Sb In Sb Ga Sb In Sb Ga Sb In Sb Ga Sb In Sb Ga Sb In Sb Ga Sb In Sb Ga Sb In Sb Ga Sb In Sb Ga Sb In Sb Ga Sb In Sb Ga Sb In Sb Ga Sb In Sb Ga Sb In Sb Ga Sb In Sb Ga Sb In Sb Ga Sb In Sb Ga Sb In Sb Ga Sb Y Cu Cu Cu Cu Cu Y Cu Cu Cu Cu Cu Y Cu Cu Cu Cu Cu Y Cu Cu Cu Cu Cu Y Cu Cu Cu Cu Cu Y Cu Cu Cu Cu Cu Y Cu Cu Cu Cu Cu Y Cu Cu Cu Cu Cu Y Cu Cu Cu Cu Cu Y Cu Cu Cu Cu Cu Y Cu Cu Cu Cu Cu Y Cu Cu Cu Cu Cu Y Cu Cu Cu Cu Cu Y Cu Cu Cu Cu Cu Y Cu Cu Cu Cu Cu", "substrate_atoms": 80, "positions_from_the_learned_potential_A": [[-8.9, -6.84, 7.32], [-6.67, -1.93, 6.57], [-6.66, -3.14, 8.95], [-8.89, -4.64, 9.01], [-8.89, -6.39, 11.22], [-6.67, -1.71, 11.22], [-6.67, -3.19, 13.45], [-8.89, -4.68, 13.45], [-8.89, -6.39, 15.67], [-6.67, -1.71, 15.67], [-6.67, -3.19, 17.89], [-8.89, -4.68, 17.89], [-8.89, -6.39, 20.11], [-6.67, -1.71, 20.11], [-6.7, -3.21, 22.33], [-8.9, -4.77, 22.45], [-8.92, -6.68, 24.61], [-6.61, -1.63, 24.47], [-5.88, -2.43, 26.87], [-9.35, -5.61, 27.22], [-4.45, -6.84, 7.32], [-2.23, -1.93, 6.57], [-2.22, -3.14, 8.95], [-4.44, -4.64, 9.01], [-4.44, -6.39, 11.22], [-2.22, -1.71, 11.22], [-2.22, -3.19, 13.45], [-4.44, -4.68, 13.45], [-4.44, -6.39, 15.67], [-2.22, -1.71, 15.67], [-2.22, -3.19, 17.89], [-4.44, -4.68, 17.89], [-4.44, -6.39, 20.11], [-2.22, -1.71, 20.11], [-2.21, -3.22, 22.28], [-4.46, -4.64, 22.28], [-4.49, -6.56, 24.3], [-2.17, -1.53, 24.29], [-2.32, -3.03, 26.43], [-4.56, -4.65, 26.44], [-4.45, -0.45, 7.32], [-6.67, -8.32, 6.57], [-6.66, -9.53, 8.95], [-8.89, -11.02, 9.01], [-4.44, 0.0, 11.22], [-6.67, -8.1, 11.22], [-6.67, -9.58, 13.45], [-8.89, -11.07, 13.45], [-4.44, 0.0, 15.67], [-6.67, -8.1, 15.67], [-6.67, -9.58, 17.89], [-8.89, -11.07, 17.89], [-4.44, 0.0, 20.11], [-6.67, -8.1, 20.11], [-6.65, -9.56, 22.39], [-8.89, -11.02, 22.34], [-8.9, -12.6, 24.68], [-6.61, -8.31, 24.8], [-5.32, -8.36, 27.35], [-9.43, -10.91, 27.11], [-8.9, -0.45, 7.32], [-11.12, -8.32, 6.57], [-11.11, -9.53, 8.95], [-4.44, -11.02, 9.01], [0.0, 0.0, 11.22], [-11.11, -8.1, 11.22], [-11.11, -9.58, 13.45], [-4.44, -11.07, 13.45], [0.0, 0.0, 15.67], [-11.11, -8.1, 15.67], [-11.11, -9.58, 17.89], [-4.44, -11.07, 17.89], [0.0, 0.0, 20.11], [-11.11, -8.1, 20.11], [-11.13, -9.58, 22.3], [-4.45, -11.06, 22.31], [-13.17, -12.59, 24.69], [-11.23, -8.33, 24.6], [-12.38, -10.35, 26.22], [-0.61, -0.48, 27.44], [-5.04, -3.15, 37.97], [-8.0, -3.15, 38.23], [-6.53, -5.7, 38.23], [-7.26, -6.98, 36.26], [-9.48, -3.15, 36.26], [-7.26, -4.43, 36.26], [-5.04, -3.15, 34.23], [-8.0, -3.15, 34.29], [-6.52, -5.7, 34.29], [-7.26, -6.98, 32.32], [-9.48, -3.16, 32.33], [-7.26, -4.43, 32.34], [-5.04, -3.14, 29.91], [-7.99, -3.21, 30.38], [-6.51, -5.66, 30.38], [-7.29, -7.0, 28.42], [-9.48, -3.11, 28.36], [-7.2, -4.39, 28.31], [-9.49, -5.71, 37.97], [-3.56, -5.71, 38.23], [-10.97, -8.26, 38.23], [-11.71, -9.54, 36.26], [-5.04, -5.7, 36.26], [-2.82, -6.98, 36.26], [-9.48, -5.7, 34.23], [-3.56, -5.7, 34.29], [-10.97, -8.26, 34.29], [-11.71, -9.53, 32.34], [-5.04, -5.7, 32.33], [-2.81, -6.98, 32.33], [-9.47, -5.73, 30.28], [-3.55, -5.68, 30.39], [-10.96, -8.26, 30.38], [-11.75, -9.46, 28.41], [-5.04, -6.0, 28.46], [-2.77, -6.98, 28.38], [-9.49, -10.82, 37.97], [-12.45, -10.82, 38.23], [-6.53, -0.59, 38.23], [-7.26, -1.87, 36.26], [-5.04, -10.81, 36.26], [-11.71, -12.09, 36.26], [-9.48, -10.81, 34.23], [-12.45, -10.81, 34.29], [-6.52, -0.59, 34.29], [-7.25, -1.88, 32.32], [-5.04, -10.8, 32.34], [-11.71, -12.08, 32.35], [-9.49, -10.8, 30.24], [-12.45, -10.79, 30.4], [-6.48, -0.54, 30.42], [-7.4, -1.75, 28.53], [-5.04, -10.69, 28.37], [-11.66, -12.0, 28.4], [-5.04, -8.26, 37.97], [-8.0, -8.26, 38.23], [-6.53, -10.81, 38.23], [-7.26, -12.09, 36.26], [-9.48, -8.26, 36.26], [-7.26, -9.54, 36.26], [-5.04, -8.26, 34.23], [-8.0, -8.26, 34.29], [-6.52, -10.81, 34.29], [-7.27, -12.08, 32.33], [-9.49, -8.25, 32.34], [-7.27, -9.53, 32.34], [-5.04, -8.26, 30.31], [-8.02, -8.28, 30.38], [-6.52, -10.79, 30.38], [-7.26, -12.07, 28.42], [-9.5, -8.28, 28.37], [-7.32, -9.55, 28.37], [-0.6, -0.6, 37.97], [-3.56, -0.6, 38.23], [-2.08, -3.15, 38.23], [-2.82, -4.43, 36.26], [-5.04, -0.59, 36.26], [-2.82, -1.87, 36.26], [-0.59, -0.59, 34.23], [-3.56, -0.59, 34.29], [-2.08, -3.15, 34.29], [-2.82, -4.43, 32.35], [-5.04, -0.59, 32.36], [-2.82, -1.88, 32.33], [-0.59, -0.59, 30.47], [-3.61, -0.59, 30.4], [-2.1, -3.2, 30.39], [-2.74, -4.48, 28.36], [-5.05, -0.59, 28.35], [-2.8, -1.8, 28.47]], "relaxed_positions_A": [[-8.9, -6.84, 7.32], [-6.67, -1.93, 6.57], [-6.66, -3.14, 8.95], [-8.89, -4.64, 9.01], [-8.89, -6.39, 11.22], [-6.67, -1.71, 11.22], [-6.67, -3.19, 13.45], [-8.89, -4.68, 13.45], [-8.89, -6.39, 15.67], [-6.67, -1.71, 15.67], [-6.67, -3.19, 17.89], [-8.89, -4.68, 17.89], [-8.89, -6.39, 20.11], [-6.67, -1.71, 20.11], [-6.7, -3.21, 22.32], [-8.91, -4.76, 22.45], [-8.92, -6.64, 24.62], [-6.64, -1.64, 24.47], [-5.86, -2.41, 26.88], [-9.36, -5.57, 27.22], [-4.45, -6.84, 7.32], [-2.23, -1.93, 6.57], [-2.22, -3.14, 8.95], [-4.44, -4.64, 9.01], [-4.44, -6.39, 11.22], [-2.22, -1.71, 11.22], [-2.22, -3.19, 13.45], [-4.44, -4.68, 13.45], [-4.44, -6.39, 15.67], [-2.22, -1.71, 15.67], [-2.22, -3.19, 17.89], [-4.44, -4.68, 17.89], [-4.44, -6.39, 20.11], [-2.22, -1.71, 20.11], [-2.24, -3.25, 22.27], [-4.47, -4.68, 22.3], [-4.49, -6.56, 24.35], [-2.18, -1.56, 24.29], [-2.14, -3.13, 26.41], [-4.5, -4.59, 26.43], [-4.45, -0.45, 7.32], [-6.67, -8.32, 6.57], [-6.66, -9.53, 8.95], [-8.89, -11.02, 9.01], [-4.44, 0.0, 11.22], [-6.67, -8.1, 11.22], [-6.67, -9.58, 13.45], [-8.89, -11.07, 13.45], [-4.44, 0.0, 15.67], [-6.67, -8.1, 15.67], [-6.67, -9.58, 17.89], [-8.89, -11.07, 17.89], [-4.44, 0.0, 20.11], [-6.67, -8.1, 20.11], [-6.66, -9.55, 22.38], [-8.89, -11.04, 22.36], [-8.9, -12.64, 24.69], [-6.63, -8.31, 24.81], [-5.34, -8.36, 27.38], [-9.36, -10.94, 27.08], [-8.9, -0.45, 7.32], [-11.12, -8.32, 6.57], [-11.11, -9.53, 8.95], [-4.44, -11.02, 9.01], [0.0, 0.0, 11.22], [-11.11, -8.1, 11.22], [-11.11, -9.58, 13.45], [-4.44, -11.07, 13.45], [0.0, 0.0, 15.67], [-11.11, -8.1, 15.67], [-11.11, -9.58, 17.89], [-4.44, -11.07, 17.89], [0.0, 0.0, 20.11], [-11.11, -8.1, 20.11], [-11.12, -9.57, 22.32], [-4.46, -11.04, 22.3], [-13.22, -12.62, 24.63], [-11.22, -8.33, 24.66], [-12.29, -10.45, 26.28], [-0.58, -0.46, 27.39], [-5.04, -3.13, 38.0], [-8.0, -3.13, 38.26], [-6.53, -5.68, 38.26], [-7.26, -6.96, 36.28], [-9.48, -3.13, 36.29], [-7.26, -4.41, 36.28], [-5.04, -3.13, 34.26], [-8.0, -3.13, 34.32], [-6.52, -5.68, 34.32], [-7.25, -6.97, 32.35], [-9.48, -3.14, 32.34], [-7.26, -4.41, 32.36], [-5.05, -3.13, 29.97], [-7.99, -3.17, 30.39], [-6.5, -5.66, 30.41], [-7.28, -7.0, 28.45], [-9.46, -3.08, 28.36], [-7.21, -4.41, 28.36], [-9.49, -5.69, 38.0], [-3.56, -5.69, 38.26], [-10.97, -8.24, 38.26], [-11.71, -9.52, 36.28], [-5.04, -5.69, 36.29], [-2.82, -6.96, 36.28], [-9.48, -5.69, 34.26], [-3.56, -5.68, 34.32], [-10.97, -8.24, 34.32], [-11.71, -9.51, 32.36], [-5.03, -5.69, 32.35], [-2.82, -6.96, 32.36], [-9.47, -5.71, 30.31], [-3.54, -5.66, 30.4], [-10.97, -8.24, 30.41], [-11.82, -9.39, 28.45], [-5.05, -5.95, 28.46], [-2.73, -6.94, 28.4], [-9.49, -10.8, 38.0], [-12.45, -10.8, 38.26], [-6.53, -0.57, 38.26], [-7.26, -1.85, 36.28], [-5.04, -10.8, 36.29], [-11.71, -12.07, 36.28], [-9.48, -10.8, 34.26], [-12.45, -10.79, 34.32], [-6.52, -0.57, 34.32], [-7.26, -1.86, 32.34], [-5.04, -10.79, 32.36], [-11.71, -12.06, 32.38], [-9.48, -10.78, 30.26], [-12.44, -10.79, 30.43], [-6.5, -0.51, 30.44], [-7.39, -1.71, 28.53], [-5.05, -10.7, 28.41], [-11.62, -11.94, 28.39], [-5.04, -8.24, 38.0], [-8.0, -8.24, 38.26], [-6.53, -10.8, 38.26], [-7.26, -12.07, 36.28], [-9.48, -8.24, 36.29], [-7.26, -9.52, 36.28], [-5.04, -8.24, 34.26], [-8.0, -8.24, 34.32], [-6.52, -10.8, 34.32], [-7.27, -12.07, 32.35], [-9.49, -8.24, 32.36], [-7.27, -9.52, 32.36], [-5.05, -8.25, 30.32], [-8.02, -8.26, 30.41], [-6.51, -10.78, 30.41], [-7.23, -12.09, 28.43], [-9.49, -8.27, 28.4], [-7.33, -9.55, 28.41], [-0.6, -0.58, 38.0], [-3.56, -0.58, 38.26], [-2.08, -3.13, 38.26], [-2.82, -4.41, 36.28], [-5.04, -0.58, 36.29], [-2.82, -1.85, 36.28], [-0.6, -0.57, 34.26], [-3.56, -0.57, 34.32], [-2.08, -3.13, 34.32], [-2.81, -4.41, 32.36], [-5.04, -0.56, 32.37], [-2.81, -1.86, 32.35], [-0.59, -0.56, 30.45], [-3.59, -0.59, 30.41], [-2.09, -3.18, 30.39], [-2.75, -4.45, 28.39], [-5.05, -0.57, 28.39], [-2.81, -1.82, 28.45]], "largest_force_eV_per_A": 0.026}, "notes_on_the_results": {"warnings": ["r²SCAN inverts InGaSb₂'s bands, at least with spin–orbit coupling, so its shifts are those of its p and s levels at Γ, which were told apart once beforehand. Its edges are less sure for that.", "The Fermi level has reached r²SCAN's own conduction band, whose carriers hold it back, so the barriers are less sure. The edges are read just behind the relaxed atoms.", "The joined cell has rearranged, moving an atom of Sb in InGaSb₂ by 2.3 Å, and another search could end elsewhere.", "The crystals have begun to react or mix, and the values include that. These atoms have lost at least half of their shortest bonds to their own crystal, and are bonded to the other: 1 Ga of InGaSb₂ (from Sb to Cu)."]}, "run_times": ["structure search with the learned potential PET-MAD and D3 (170 atoms): 332 s on 16 vCPUs (AMD EPYC).", "r²SCAN+rVV10 potentials and edges of a bulk crystal in our DFT code (4 atoms): 4 s on 16 vCPUs (AMD EPYC).", "HSE06 band edges of a bulk crystal in our DFT code (4 atoms): 6 s on 16 vCPUs (AMD EPYC).", "r²SCAN+rVV10 relaxation of a slab in our DFT code, 7 runs (80 to 170 atoms): 63 to 795 s each on 16 vCPUs (AMD EPYC).", "r²SCAN+rVV10 single point of a slab in our DFT code, 3 runs (170 atoms): 322 to 446 s each on 60 vCPUs (AMD EPYC, Intel Xeon).", "r²SCAN+rVV10 single point of a slab in our DFT code, 4 runs (80 to 90 atoms): 108 to 179 s each on 16 vCPUs (AMD EPYC)."]}